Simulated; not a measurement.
{"material": "R-3 MgPdF₆(21-3-2) on P4₂/mnm MgF₂(110)", "family": "junctions of semiconductors and insulators", "design": {"substrate": "MgF2", "film": "MgPdF6", "fit": 1}, "method": "One abrupt interface between two stoichiometric slabs in vacuum, at 0 K, with the film strained to the substrate. Indices are on the axes of each space group's standard setting. Each crystal was relaxed beforehand in r²SCAN+rVV10 in VASP. The learned potential PET-MAD ranked its faces and endings, and with D3 chose the arrangement, and but for magnetic metals and some other magnets set the film's thinning and inner displacements and each slab's far face, which DFT holds as they are. r²SCAN+rVV10 in our DFT code (PAW, 480 eV, dipole correction) relaxed up to 6 Å on each side of the interface, and the same atoms of each slab alone, for up to three pairs of endings. The values are those of the pair with the highest work of separation less the cost of its two cuts, which is the potential's less what the bare slabs gain in DFT. Band edges are those of the unstrained bulk crystals in HSE06, plus any spin–orbit shift from r²SCAN in VASP, lined up by the atoms' potentials in each slab's middle, and followed to the interface along any field there.", "check_against_measurements": {"summary": "The valence offsets were compared with published measurements on 103 pairs, whatever face was measured, and the conduction offsets on 40, many of them derived from measured gaps. They were 0.91 and 0.93 eV off (root mean square). Half of the valence offsets were within 0.38 eV, but 19 missed by over 1 eV, and the worst by 3.9 eV. Sorted afterwards, those with a face that is said to be made neutral by a partly filled plane, or with a warning of a field, did no better than predicting no change, and those with a gap of over 6 eV were about 1.2 eV off. The work and the dipole are unchecked. About a fifth of the library was added after this comparison: most of its magnets, ordered alloys and semimetals, every crystal of over 24 atoms, and those with Pr, Nd or a noble gas.", "properties": {"valence offset": {"bar": "missed, with a mean error in a change of 0.92 eV, against a bar of 0.35 and 1.76 for predicting no change", "least_change_taken_as_resolved": "0.95 eV"}, "conduction offset": {"bar": "missed, with a mean error in a change of 0.70 eV, against a bar of 0.35 and 1.42 for predicting no change", "least_change_taken_as_resolved": "0.95 eV"}}}, "known_limit": "Our DFT code often warns that a k-mesh, which is shifted off Γ, lacks the crystal's symmetry. For 107 bulk crystals with that warning, the HSE06 gaps were within 0.1 eV of VASP's. Its effect on the slabs is untested.", "warnings": ["Nothing tests how far the two crystals would react in time, or whether this interface could be grown. Other faces, endings or oxygen contents can give very different values."], "caution": "Some of these results are doubtful; see the notes after them.", "substrate": {"formula": "MgF2", "space_group": "P4_2/mnm", "lattice_lengths_A": [4.586, 4.586, 3.027], "face": "(110)", "cells_in_the_ending": 1, "outer_planes_before_relaxing": "F, Mg₂F₂ at 1.3 Å, F at 2.6 Å", "on_the_relaxed_bare_face": "each element's outermost atom lies at a depth of 0.0 Å for F and 1.1 Å for Mg", "hse06_gap_eV": 9.63, "r2scan_rvv10_gap_without_spin_orbit_coupling_eV": 8.14, "spin_orbit_coupling_included": false, "bare_ionisation_energy_eV": 11.38, "bare_electron_affinity_eV": 1.75}, "film": {"formula": "MgPdF6", "space_group": "R-3", "lattice_lengths_A": [4.859, 4.859, 13.521], "face": "(21-3-2)", "cells_in_the_ending": 1, "outer_planes_before_relaxing": "F₂, F at 0.6 Å, MgPdF at 1.4 Å, F at 1.6 Å (the cut goes through a plane of F₂, and leaves it partly filled, with F)", "on_the_relaxed_bare_face": "each element's outermost atom lies at a depth of 0.0 Å for F, 1.4 Å for Pd and 1.7 Å for Mg", "note": "The lattice lengths are the unstrained crystal's, and the bare levels the strained film's.", "hse06_gap_eV": 4.24, "r2scan_rvv10_gap_without_spin_orbit_coupling_eV": 2.47, "spin_orbit_coupling_included": true, "bare_ionisation_energy_eV": 11.21, "bare_electron_affinity_eV": 6.97}, "fit": "1 cell of MgPdF₆(21-3-2) on 3 of MgF₂(110), with [2-201] along [1-11], in 58.9 Å² and 204 atoms; the film is strained by +3.7% and −4.6% in the plane and +1.0% along its normal", "values": {"valence_offset_eV": -0.15, "conduction_offset_eV": -5.54, "work_of_separation_J_per_m2": 0.85, "shortest_distance_across_A": 1.91, "interface_dipole_eV": -0.32, "alignment": "between types I and II, as the two valence edges are nearly level"}, "standard_errors": {}, "definitions": {"valence_offset_eV": "The film's valence edge less the substrate's.", "conduction_offset_eV": "The film's conduction edge less the substrate's.", "work_of_separation_J_per_m2": "The energy to part the interface into two relaxed slabs, with the film still strained.", "shortest_distance_across_A": "The shortest distance between an atom of the substrate and one of the film.", "interface_dipole_eV": "How far joining raises the film's levels against the substrate's, from where a common vacuum level puts them."}, "search": ["the learned potential PET-MAD, with D3's dispersion, relaxed 32 placings, and has a work of separation of 0.98 J/m² for this one", "MgF₂ ends, before relaxing and in one cell of its face, in F, Mg₂F₂ at 1.3 Å, F at 2.6 Å", "MgPdF₆ ends, before relaxing and in one cell of its face, in F₂, F at 0.6 Å, MgPdF at 1.4 Å, F at 1.6 Å (the cut goes through a plane of F₂, and leaves it partly filled, with F)"], "other_endings": [], "bonding": "shortest distance across 1.91 Å (Mg–F, the film's atom first); contacts within 1.17 times their covalent radii and 0.7 Å of both atoms' shortest: Mg–F 1.7 per nm² at 1.91 Å, F–Mg 3.4 per nm² at 2.02–2.06 Å", "structure": {"cell_A": [[3.027, 6.486, 0.0], [-6.053, 6.486, 0.0], [0.0, 0.0, 53.76]], "symbols": "F Mg Mg F F F F Mg Mg F F F F Mg Mg F F F F Mg Mg F F F F Mg Mg F F F F Mg Mg F F F F Mg Mg F F F F Mg Mg F F F F Mg Mg F F F F Mg Mg F F F F Mg Mg F F F F Mg Mg F F F F Mg Mg F F F F Mg Mg F F F F Mg Mg F F F F Mg Mg F F F F Mg Mg F F F F Mg Mg F F F F F F Mg Pd F F F F F F Mg Pd F F F F F F Mg Pd F F F F F F Mg Pd F F F F F F Mg Pd F F F F F F Mg Pd F F F F F F Mg Pd F F F F F F Mg Pd F F F F F F Mg Pd F F F F F F Mg Pd F F F F F F Mg Pd F F F F F F Mg Pd F F F", "substrate_atoms": 108, "positions_from_the_learned_potential_A": [[-3.03, 6.49, 7.09], [-3.02, 9.73, 8.49], [-1.52, 6.49, 8.24], [-1.51, 8.5, 8.29], [-1.51, 10.96, 8.27], [-3.03, 6.48, 9.64], [-3.03, 9.73, 10.4], [-3.03, 6.49, 11.62], [-1.51, 9.73, 11.7], [-4.54, 5.2, 11.66], [-1.51, 7.77, 11.65], [-3.03, 9.73, 12.95], [-3.03, 6.49, 13.63], [-3.03, 9.73, 14.91], [-1.51, 6.49, 14.91], [-1.51, 8.45, 14.91], [-1.51, 11.01, 14.91], [-3.03, 6.49, 16.19], [-3.03, 9.73, 16.87], [-3.03, 6.49, 18.15], [-1.51, 9.73, 18.15], [-4.54, 5.21, 18.15], [-1.51, 7.77, 18.15], [-3.03, 9.73, 19.43], [-3.03, 6.49, 20.12], [-3.04, 9.73, 21.44], [-1.51, 6.48, 21.44], [-1.51, 8.44, 21.41], [-1.51, 11.0, 21.37], [-3.05, 6.46, 22.69], [-3.07, 9.78, 23.37], [-3.01, 6.56, 24.67], [-1.55, 9.74, 24.68], [-4.51, 5.25, 24.8], [-1.48, 7.78, 24.45], [-2.97, 9.72, 25.91], [-0.0, 0.01, 7.09], [0.0, 3.24, 8.49], [-4.54, 6.49, 8.24], [-4.54, 8.5, 8.29], [1.52, 4.47, 8.27], [3.02, 6.48, 9.64], [-0.0, 3.25, 10.4], [-6.05, 6.49, 11.62], [1.51, 3.24, 11.7], [1.51, 5.2, 11.66], [-4.54, 7.77, 11.65], [-0.0, 3.24, 12.95], [0.0, 0.0, 13.63], [-0.0, 3.24, 14.91], [-4.54, 6.49, 14.91], [-4.54, 8.45, 14.91], [1.51, 4.52, 14.91], [0.0, 0.0, 16.19], [-0.0, 3.24, 16.87], [0.0, 0.0, 18.15], [1.51, 3.24, 18.15], [1.51, 5.21, 18.15], [-4.54, 7.77, 18.15], [-0.0, 3.24, 19.43], [0.0, 0.0, 20.12], [0.0, 3.25, 21.46], [-4.54, 6.48, 21.41], [-4.55, 8.44, 21.39], [1.51, 4.52, 21.34], [-3.02, 12.92, 22.67], [0.01, 3.28, 23.4], [-3.03, 12.94, 24.61], [1.5, 3.25, 24.87], [1.52, 5.23, 24.76], [-4.6, 7.74, 24.67], [-0.05, 3.15, 25.98], [-0.0, 6.49, 7.09], [-3.02, 3.24, 8.49], [1.51, 6.49, 8.24], [-1.51, 2.02, 8.29], [-1.51, 4.47, 8.27], [-0.0, 6.48, 9.64], [-3.03, 3.25, 10.4], [0.0, 6.49, 11.62], [-1.51, 3.24, 11.7], [-1.51, 5.2, 11.66], [1.51, 7.77, 11.65], [-3.03, 3.24, 12.95], [-0.0, 6.49, 13.63], [-3.03, 3.24, 14.91], [1.51, 6.49, 14.91], [-1.51, 1.96, 14.91], [-1.51, 4.52, 14.91], [-0.0, 6.49, 16.19], [-3.03, 3.24, 16.87], [-0.0, 6.49, 18.15], [-1.51, 3.24, 18.15], [-1.51, 5.21, 18.15], [1.51, 7.77, 18.15], [-3.03, 3.24, 19.43], [-0.0, 6.49, 20.12], [-3.02, 3.24, 21.45], [1.51, 6.48, 21.41], [-1.51, 1.96, 21.41], [-1.52, 4.52, 21.37], [0.02, 6.43, 22.68], [-3.01, 3.3, 23.41], [-0.01, 6.47, 24.67], [-1.49, 3.23, 24.75], [-1.56, 5.23, 24.68], [1.53, 7.73, 24.65], [-0.05, 9.54, 26.0], [-1.08, 10.68, 46.67], [-3.54, 11.6, 46.47], [-4.54, 6.76, 45.89], [-3.44, 7.99, 44.94], [-2.09, 11.48, 45.33], [0.52, 6.01, 44.92], [-1.92, 6.9, 45.0], [-2.71, 9.73, 44.79], [-0.0, 8.6, 44.35], [-3.56, 4.87, 44.11], [-3.05, 12.35, 43.85], [-2.22, 3.64, 43.48], [-0.54, 6.88, 43.66], [-4.25, 7.85, 43.26], [-0.65, 2.46, 43.31], [-1.12, 5.18, 43.0], [1.38, 4.01, 42.75], [0.85, 6.85, 42.35], [-1.7, 7.81, 42.36], [2.33, 5.58, 42.03], [0.77, 2.36, 41.99], [-2.81, 3.27, 41.7], [-2.25, 10.8, 41.68], [0.21, 0.68, 41.27], [-3.25, 5.93, 41.18], [-3.83, 8.77, 40.76], [-0.27, 3.33, 40.73], [-2.31, 7.51, 40.47], [-3.83, 4.27, 40.42], [1.66, 5.23, 40.16], [-0.82, 6.28, 40.11], [-1.39, 9.09, 39.71], [1.21, 7.86, 39.59], [-2.38, 4.18, 39.19], [-4.86, 5.23, 39.14], [-0.89, 2.95, 38.87], [0.63, 6.19, 38.87], [-2.97, 7.16, 38.6], [0.6, 1.72, 38.55], [0.03, 4.53, 38.15], [-3.42, 9.79, 38.02], [2.07, 6.11, 37.63], [-0.41, 7.16, 37.58], [-2.49, 11.36, 37.31], [-4.01, 8.12, 37.31], [-1.55, 2.6, 37.04], [-1.0, 10.13, 36.99], [-4.6, 6.45, 36.59], [-2.0, 5.23, 36.46], [-2.56, 8.04, 36.06], [1.01, 2.6, 36.01], [-1.07, 6.8, 35.74], [-2.59, 3.56, 35.74], [-3.15, 11.01, 35.47], [0.42, 5.57, 35.42], [-0.15, 8.38, 35.02], [-0.58, 0.67, 34.9], [-1.14, 3.48, 34.5], [-3.62, 4.53, 34.45], [0.35, 2.24, 34.18], [1.86, 5.49, 34.18], [-1.73, 6.45, 33.91], [-4.21, 7.49, 33.86], [1.27, 3.82, 33.46], [-2.18, 9.08, 33.33], [-2.75, 11.89, 32.94], [0.84, 6.45, 32.88], [-1.26, 10.65, 32.57], [-2.76, 7.41, 32.63], [-0.29, 1.91, 32.3], [0.24, 9.4, 32.23], [-3.35, 5.75, 31.88], [-0.79, 4.52, 31.69], [-1.32, 7.34, 31.37], [-3.79, 8.41, 31.36], [0.19, 6.09, 31.07], [-1.33, 2.82, 30.99], [-1.92, 10.36, 30.69], [1.63, 4.82, 30.58], [1.11, 7.64, 30.27], [-5.47, 6.49, 29.96], [0.09, 2.7, 29.69], [-2.39, 3.7, 29.65], [-4.38, 8.04, 29.6], [-2.99, 11.26, 29.31], [-0.39, 5.83, 29.2], [-3.01, 6.67, 29.14], [-3.57, 9.53, 28.66], [-1.09, 8.36, 28.46], [-1.54, 11.2, 28.04], [2.1, 5.65, 27.96], [-3.16, 3.44, 27.89], [-1.55, 6.58, 27.9], [-1.93, 4.82, 27.32], [-0.1, 6.62, 26.65], [-2.85, 7.12, 26.59]], "relaxed_positions_A": [[-3.03, 6.49, 7.09], [-3.02, 9.73, 8.49], [-1.52, 6.49, 8.24], [-1.51, 8.5, 8.29], [-1.51, 10.96, 8.27], [-3.03, 6.48, 9.64], [-3.03, 9.73, 10.4], [-3.03, 6.49, 11.62], [-1.51, 9.73, 11.7], [-4.54, 5.2, 11.66], [-1.51, 7.77, 11.65], [-3.03, 9.73, 12.95], [-3.03, 6.49, 13.63], [-3.03, 9.73, 14.91], [-1.51, 6.49, 14.91], [-1.51, 8.45, 14.91], [-1.51, 11.01, 14.91], [-3.03, 6.49, 16.19], [-3.03, 9.73, 16.87], [-3.03, 6.49, 18.15], [-1.51, 9.73, 18.15], [-4.54, 5.21, 18.15], [-1.51, 7.77, 18.15], [-3.03, 9.73, 19.43], [-3.03, 6.49, 20.12], [-3.04, 9.73, 21.42], [-1.51, 6.48, 21.41], [-1.51, 8.45, 21.43], [-1.51, 11.0, 21.4], [-3.05, 6.47, 22.69], [-3.07, 9.79, 23.38], [-3.01, 6.57, 24.64], [-1.55, 9.75, 24.66], [-4.51, 5.27, 24.82], [-1.47, 7.79, 24.49], [-2.96, 9.74, 25.93], [-0.0, 0.01, 7.09], [0.0, 3.24, 8.49], [-4.54, 6.49, 8.24], [-4.54, 8.5, 8.29], [1.52, 4.47, 8.27], [3.02, 6.48, 9.64], [-0.0, 3.25, 10.4], [-6.05, 6.49, 11.62], [1.51, 3.24, 11.7], [1.51, 5.2, 11.66], [-4.54, 7.77, 11.65], [0.0, 3.24, 12.95], [0.0, 0.0, 13.63], [0.0, 3.24, 14.91], [-4.54, 6.49, 14.91], [-4.54, 8.45, 14.91], [1.51, 4.52, 14.91], [0.0, 0.0, 16.19], [0.0, 3.24, 16.87], [0.0, 0.0, 18.15], [1.51, 3.24, 18.15], [1.51, 5.21, 18.15], [-4.54, 7.77, 18.15], [0.0, 3.24, 19.43], [0.0, 0.0, 20.12], [0.0, 3.25, 21.44], [-4.54, 6.48, 21.38], [-4.55, 8.44, 21.41], [1.51, 4.52, 21.37], [-3.02, 12.94, 22.66], [0.02, 3.29, 23.41], [-3.03, 12.96, 24.57], [1.5, 3.26, 24.86], [1.53, 5.25, 24.79], [-4.59, 7.76, 24.71], [-0.05, 3.2, 25.99], [-0.0, 6.49, 7.09], [-3.02, 3.24, 8.49], [1.51, 6.49, 8.24], [-1.51, 2.02, 8.29], [-1.51, 4.47, 8.27], [-0.0, 6.48, 9.64], [-3.03, 3.25, 10.4], [0.0, 6.49, 11.62], [-1.51, 3.24, 11.7], [-1.51, 5.2, 11.66], [1.51, 7.77, 11.65], [-3.03, 3.24, 12.95], [0.0, 6.49, 13.63], [-3.03, 3.24, 14.91], [1.51, 6.49, 14.91], [-1.51, 1.96, 14.91], [-1.51, 4.52, 14.91], [0.0, 6.49, 16.19], [-3.03, 3.24, 16.87], [0.0, 6.49, 18.15], [-1.51, 3.24, 18.15], [-1.51, 5.21, 18.15], [1.51, 7.77, 18.15], [-3.03, 3.24, 19.43], [0.0, 6.49, 20.12], [-3.02, 3.24, 21.43], [1.51, 6.48, 21.38], [-1.51, 1.96, 21.43], [-1.52, 4.52, 21.4], [0.02, 6.44, 22.69], [-3.01, 3.3, 23.42], [-0.01, 6.48, 24.65], [-1.48, 3.25, 24.73], [-1.56, 5.25, 24.71], [1.53, 7.74, 24.69], [-0.05, 9.55, 25.99], [-1.08, 10.67, 46.66], [-3.55, 11.59, 46.46], [-4.55, 6.75, 45.88], [-3.45, 7.98, 44.93], [-2.1, 11.47, 45.32], [0.51, 6.0, 44.9], [-1.93, 6.89, 44.98], [-2.72, 9.72, 44.77], [-0.01, 8.59, 44.34], [-3.57, 4.85, 44.1], [-3.06, 12.33, 43.84], [-2.23, 3.63, 43.46], [-0.54, 6.87, 43.65], [-4.26, 7.84, 43.25], [-0.65, 2.45, 43.29], [-1.13, 5.16, 42.99], [1.37, 3.99, 42.74], [0.84, 6.84, 42.34], [-1.71, 7.79, 42.35], [2.32, 5.57, 42.02], [0.76, 2.35, 41.98], [-2.82, 3.26, 41.68], [-2.25, 10.79, 41.67], [0.2, 0.67, 41.26], [-3.26, 5.92, 41.17], [-3.84, 8.75, 40.75], [-0.28, 3.32, 40.72], [-2.32, 7.5, 40.46], [-3.84, 4.26, 40.41], [1.65, 5.22, 40.15], [-0.82, 6.26, 40.1], [-1.4, 9.07, 39.7], [1.21, 7.85, 39.58], [-2.39, 4.17, 39.18], [-4.87, 5.22, 39.13], [-0.9, 2.94, 38.86], [0.62, 6.18, 38.86], [-2.98, 7.14, 38.59], [0.6, 1.7, 38.54], [0.02, 4.51, 38.14], [-3.43, 9.78, 38.01], [2.06, 6.1, 37.62], [-0.42, 7.15, 37.56], [-2.5, 11.35, 37.29], [-4.01, 8.11, 37.29], [-1.56, 2.58, 37.03], [-1.01, 10.12, 36.98], [-4.61, 6.44, 36.58], [-2.01, 5.22, 36.45], [-2.57, 8.02, 36.05], [1.0, 2.59, 36.0], [-1.08, 6.79, 35.73], [-2.59, 3.55, 35.73], [-3.16, 11.0, 35.46], [0.41, 5.56, 35.41], [-0.16, 8.37, 35.01], [-0.58, 0.66, 34.89], [-1.15, 3.46, 34.49], [-3.63, 4.51, 34.44], [0.34, 2.23, 34.17], [1.85, 5.47, 34.17], [-1.74, 6.44, 33.9], [-4.22, 7.48, 33.85], [1.26, 3.81, 33.45], [-2.19, 9.07, 33.32], [-2.76, 11.88, 32.92], [0.82, 6.43, 32.87], [-1.27, 10.63, 32.56], [-2.77, 7.4, 32.62], [-0.3, 1.9, 32.31], [0.24, 9.39, 32.23], [-3.36, 5.74, 31.88], [-0.79, 4.5, 31.7], [-1.32, 7.33, 31.38], [-3.8, 8.38, 31.35], [0.18, 6.07, 31.04], [-1.34, 2.81, 30.99], [-1.91, 10.34, 30.72], [1.65, 4.81, 30.64], [1.11, 7.63, 30.29], [-5.47, 6.49, 30.01], [0.1, 2.7, 29.73], [-2.38, 3.68, 29.65], [-4.38, 8.01, 29.56], [-2.99, 11.25, 29.36], [-0.39, 5.83, 29.21], [-3.0, 6.66, 29.17], [-3.56, 9.54, 28.71], [-1.09, 8.36, 28.47], [-1.55, 11.22, 28.1], [2.08, 5.65, 28.04], [-3.18, 3.43, 27.86], [-1.56, 6.58, 27.9], [-1.94, 4.82, 27.34], [-0.11, 6.62, 26.66], [-2.85, 7.14, 26.61]], "largest_force_eV_per_A": 0.054}, "notes_on_the_results": {"warnings": ["Alone, the slab of MgPdF₆ has states deep in its gap, as a face that isn't fully reconstructed does. Its bare levels, the dipole and the work may therefore be far from a real surface's, and so may the line-up where the crystals hardly bond."]}, "run_times": ["structure search with the learned potential PET-MAD and D3 (204 atoms): 656 s on 16 vCPUs (AMD EPYC).", "r²SCAN+rVV10 potentials and edges of a bulk crystal in our DFT code, 2 runs (6 to 8 atoms): 3 to 14 s each on 16 vCPUs (AMD EPYC, Intel Xeon).", "HSE06 band edges of a bulk crystal in our DFT code, 2 runs (6 to 8 atoms): 5 to 21 s each on 16 vCPUs (Intel Xeon).", "r²SCAN+rVV10 relaxation of a slab in our DFT code, 3 runs (96 to 204 atoms): 103 to 1,060 s each on 16 vCPUs (AMD EPYC, Intel Xeon).", "r²SCAN+rVV10 single point of a slab in our DFT code, 3 runs (96 to 204 atoms): 58 to 461 s each on 16 vCPUs (AMD EPYC)."]}